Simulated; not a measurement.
{"property": "nucleation of a metal on a surface: a small cluster, flat against heaped", "metal": "Pd", "atoms": 2, "substrate": "bare RuAl(110)", "series": ["Pd clusters on bare RuAl(110), by the number of atoms", "Clusters of 2 atoms on bare RuAl(110), by the metal", "Clusters of 2 Pd atoms, by the substrate"], "slab": "The slab was cut from the bulk crystal, with 4 atomic layers. The lowest 2 are held at the bulk's places. Its cell has 64 atoms. In r²SCAN+rVV10 this slab is slightly lower with weak magnetic moments, which may be an artefact of the functional.", "method": "Plane-wave PAW DFT, with a dipole correction, a 3×3 k-mesh and 0.15 eV of Gaussian smearing, from which the energies are extrapolated to none. PBEsol (cutoff 420 eV) chose the structures. r²SCAN+rVV10 (450 eV) and RPBE (420 eV) relaxed those again wherever they give a value, with no wider search. All are on r²SCAN+rVV10's lattice. In the DFT code each final energy had a search for lower electronic states with collinear spins, which doesn't try every magnetic order. There is no spin–orbit, zero-point or thermal term, and no vibrations were calculated. The free atom is in each method's lowest state, which needn't be the real atom's.", "search": "The learned potentials PET-MAD-S v1.6.0 and PET-OMat-S v1.0.0 (with D3) and a third one relaxed 350 random, grown and altered starts, and any that split or came within 4.3 Å of its periodic image was dropped. PBEsol at 420 eV on a 2×2 k-mesh shifted off Γ began to relax 10 of their low structures, and went on with 4, of which 2 had the full settings. A potential also chose some of the relaxations' steps, but every structure here ends on DFT's own forces (at most 0.06 eV/Å, or 0.08 in the other relaxed methods).", "definitions": "A cluster is heaped if an atom sits on top of others, or stands over 1.2 Å above one and clearly further from the slab, so an upright one counts. Any other is called flat, and can be tilted, puckered or even three-dimensional. Either may be a saddle. One under which a bond of the slab has parted counts apart, as reacted. Reactions, alloying and defects weren't searched for. But for their difference, the energies are of the lower of flat and heaped, and a positive binding is a gain.", "known_errors": "This method missed our own marks against measurements. In r²SCAN+rVV10, dimers' binding on metals had a median error of 47% (0.09 eV; always guessing the measured median gives 34%), too strong in 6 of 14, with the right sign in 10 of 11 changes over 0.1 eV. Lone atoms' binding, nearly all on metals, had a median error of 26% (0.53 eV; always guessing the measured median gives 15%), too strong in 21 of 26, with the right sign in 48 of 62 changes over 0.1 eV. Whether the flat cluster of six is the lower gave the observed wetting in 50 of 59 pairs, and wrongly said 'wets' in 9 and 'does not wet' in 0, while guessing that metals alone are wetted gets 50. No nitride, silica or passivated face was among these. A search of twice the effort from another seed, on 25 random pairs of this sort, ended over 0.1 eV lower for 8 of 129 structures and as much higher for 1 (by at most 1.2 eV, or 11% of that one's binding against free atoms). It found 6 forms that the first hadn't, and missed 3. With a denser mesh (and a metal one layer thicker) or a wider sheet, the binding per atom of 12 clusters of four against free atoms moved by at most 0.09 eV (2%). Heaped less flat moved by at most 0.11 eV (10% of its mean size), but for one case whose new search missed the lowest heap, by 2.0 eV.", "doubts": ["Bulk Pd is magnetic in r²SCAN+rVV10 and RPBE, which the real metal isn't.", "Some of these results are doubtful; see the notes after them."], "energies_eV": {"binding per atom, against lone adatoms": {"PBEsol": 0.04, "r²SCAN+rVV10": 0.04, "RPBE": 0.0}, "binding of the last atom, against a lone adatom": {"PBEsol": 0.08, "r²SCAN+rVV10": 0.09, "RPBE": 0.01}, "energy per atom over the bulk metal": {"PBEsol": 0.11, "r²SCAN+rVV10": 0.09, "RPBE": -0.17}, "binding per atom, against free atoms": {"PBEsol": 4.34, "r²SCAN+rVV10": 4.35, "RPBE": 3.26}}, "agreement_on_the_sign": {"binding per atom, against lone adatoms": "too close to tell, as a value is within 0.04 eV of zero"}, "forms_not_found": {"heaped": "Of the heaped structures that PBEsol followed, 2 became flat."}, "structures_in_PBEsol": {"surface_cell_ang": [[11.91, 0.0], [-5.95, 8.42]], "flat": {"shape": "a line", "raised_atoms": 0, "distances_between_neighbours_ang": [2.86], "each_atom's_nearest_in_the_slab_ang": ["Al 2.40, Al 2.44, Ru 2.75, Ru 2.75", "Al 2.40, Al 2.44, Ru 2.74"], "heights_over_the_clean_slab's_highest_atom_but_H_ang": [1.81, 1.81], "largest_move_of_a_slab_atom_but_H_ang": 0.12, "bader_charge_e": -1.45, "atoms'_Hirshfeld_moments_muB": [0.0, 0.0], "moment_of_the_cell_muB": 0.0, "work_function_eV": 4.49, "binding_within_the_cluster_lifted_off_and_frozen_eV": 1.08, "binding_of_that_frozen_cluster_to_the_slab_eV": 7.59, "distance_to_its_periodic_image_ang": 9.0, "atoms_from_its_middle_ang": ["Pd -1.43 0.00 0.00", "Pd 1.43 0.00 0.00"], "nearest_slab_atoms_ang": ["Al 0.00 -0.01 -1.92", "Al -3.08 0.00 -1.80", "Al 3.08 -0.01 -1.80", "Ru 1.54 2.08 -1.79", "Ru -1.53 2.08 -1.79", "Ru -1.54 -2.09 -1.79", "Ru 1.54 -2.09 -1.79"]}}, "lone_adatom": {"binding_against_the_free_atom_eV": {"PBEsol": 4.29, "r²SCAN+rVV10": 4.31, "RPBE": 3.26}, "in_PBEsol": {"each_atom's_nearest_in_the_slab_ang": ["Al 2.40, Al 2.40, Ru 2.72, Ru 2.72"], "heights_over_the_clean_slab's_highest_atom_but_H_ang": [1.79], "largest_move_of_a_slab_atom_but_H_ang": 0.11, "bader_charge_e": -0.79, "atoms'_Hirshfeld_moments_muB": [0.0], "moment_of_the_cell_muB": 0.0, "work_function_eV": 4.54}}, "free_atom's_unpaired_electrons": {"PBEsol": 0.0, "r²SCAN+rVV10": 0.0, "RPBE": 0.0}, "bulk_metal_cohesive_energy_eV": {"PBEsol": 4.44, "r²SCAN+rVV10": 4.44, "RPBE": 3.09}, "clean_slab_in_PBEsol": {"work_function_eV": 4.78}, "notes_on_the_results": {"doubts": ["The program questioned the state or energy of the lone adatom in r²SCAN+rVV10 (lower_energy_magnetic_state), the flat cluster in r²SCAN+rVV10 (lower_energy_magnetic_state) and the clean slab in r²SCAN+rVV10 (lower_energy_magnetic_state).", "The clean slab is magnetic in r²SCAN+rVV10, which may be an artefact, and the energies there include whatever of that magnetism the metal quenches."]}, "run_times": ["relaxations with a learned potential, and not DFT, 5 runs (65 to 66 atoms): 1 to 7 s each on one shared H100.", "search for a cluster's structures on the learned potential PET-MAD-S v1.6.0, 2 runs (65 to 66 atoms): 75 to 160 s each on 8 vCPUs (Intel Xeon).", "search for a cluster's structures on the learned potential PET-OMat-S v1.0.0, 2 runs (65 to 66 atoms): 58 to 259 s each on 8 vCPUs (Intel Xeon).", "PBEsol points of a first look at a cluster, in the DFT code, 7 runs (65 to 66 atoms): 9 to 11 s each on one H100.", "PBEsol points of a first look at a cluster (first steps chosen on PET-MAD-S v1.6.0, corrected to them), in the DFT code, 5 runs (65 to 66 atoms): 17 to 28 s each on one H100.", "PBEsol points of a first look at a cluster (first steps chosen on PET-OMat-S v1.0.0, corrected to them), in the DFT code, 5 runs (65 to 66 atoms): 16 to 24 s each on one H100.", "PBEsol points that relax a cluster (first steps chosen on PET-OMat-S v1.0.0, corrected to them), in the DFT code, 3 runs (65 to 66 atoms): 14 to 78 s each on one H100.", "PBEsol points that relax a cluster, with the search for lower states (first steps chosen on PET-OMat-S v1.0.0, corrected to them), in the DFT code (66 atoms): 24 s on one H100.", "PBEsol points that relax a cluster, with the search for lower states, in the DFT code (66 atoms): 18 s on one H100.", "r²SCAN+rVV10 points that relax a cluster, with the search for lower states (first steps chosen on PET-OMat-S v1.0.0, corrected to them), in the DFT code (66 atoms): 31 s on one H100.", "RPBE points that relax a cluster, with the search for lower states (first steps chosen on PET-OMat-S v1.0.0, corrected to them), in the DFT code (66 atoms): 24 s on one H100.", "PBEsol single points of a cluster lifted off its slab, with the search for lower states, in the DFT code (2 atoms): 9 s on one H100.", "r²SCAN+rVV10 relaxation of a clean slab (64 atoms): 774 s on 16 vCPUs (AMD EPYC).", "PBEsol relaxation of a clean slab, 2 runs (64 atoms): 38 to 125 s each on 16 vCPUs (AMD EPYC).", "test of whether clusters break a slab's bonds, on the learned potential PET-MAD-S v1.6.0 (68 atoms): 80 s on 4 vCPUs (AMD EPYC).", "test of whether clusters break a slab's bonds, on the learned potential PET-OMat-S v1.0.0 (68 atoms): 62 s on 4 vCPUs (AMD EPYC).", "drawing of a cluster's random starts, 14 runs (65 to 70 atoms): 2 to 4 s each on 4 vCPUs (AMD EPYC).", "PBEsol points that relax a cluster, with the search for lower states (first steps chosen on PET-MAD-S v1.6.0, corrected to them), in the DFT code (65 atoms): 23 s on one H100.", "r²SCAN+rVV10 points that relax a cluster, with the search for lower states (first steps chosen on PET-MAD-S v1.6.0, corrected to them), in the DFT code (65 atoms): 35 s on one H100.", "RPBE relaxation of a clean slab, 2 runs (64 atoms): 53 to 185 s each on 16 vCPUs (AMD EPYC, Intel Xeon).", "RPBE points that relax a cluster, with the search for lower states (first steps chosen on PET-MAD-S v1.6.0, corrected to them), in the DFT code (65 atoms): 24 s on one H100.", "PBEsol single point of a clean slab, with the search for lower states, in the DFT code (64 atoms): 132 s on 16 vCPUs (AMD EPYC).", "PBEsol states of a free atom in the DFT code (1 atoms): 14 s on 8 vCPUs (AMD EPYC).", "PBEsol relaxation of a bulk metal in the DFT code (1 atoms): 7 s on 8 vCPUs (AMD EPYC).", "r²SCAN+rVV10 single point of a clean slab, with the search for lower states, in the DFT code (64 atoms): 672 s on 16 vCPUs (Intel Xeon).", "r²SCAN+rVV10 states of a free atom in the DFT code (1 atoms): 108 s on 8 vCPUs (AMD EPYC).", "r²SCAN+rVV10 relaxation of a bulk metal in the DFT code (1 atoms): 9 s on 8 vCPUs (AMD EPYC).", "RPBE single point of a clean slab, with the search for lower states, in the DFT code (64 atoms): 166 s on 16 vCPUs (Intel Xeon).", "RPBE states of a free atom in the DFT code (1 atoms): 18 s on 8 vCPUs (AMD EPYC).", "RPBE relaxation of a bulk metal in the DFT code (1 atoms): 12 s on 8 vCPUs (AMD EPYC)."]}